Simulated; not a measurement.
{"subject": "Diffusion of Nb's own atoms along the Σ5 (310)[001] symmetric tilt boundary of Nb (bcc)", "series": ["Solutes and the host's own atoms diffusing along the Σ5 (310)[001] symmetric tilt boundary of Nb (bcc), in which the moving element changes", "Diffusion of the host's own atoms along grain boundaries of Nb (bcc), in which the boundary changes", "Diffusion of the host's own atoms along the Σ5 (310)[001] symmetric tilt boundary of metals, in which the host changes"], "method": "Plane-wave PAW r²SCAN, at a cutoff of 330 eV, with no spin–orbit coupling, zero-point energy, tunnelling or entropy. The periodic cell has 140 sites and one defect, 9.8 Å from its images. Its size is fixed, as are the atoms at its second boundary, 14.8 Å away. The perfect crystal's cell has 128 sites, and meshes that are about as dense. A learned potential proposed the defect's forms and the hops between them, some of several atoms at once, within about 4.5 Å of the boundary. An optimiser of ours then relaxed on r²SCAN's forces the forms that might be lowest, and the forms and saddles of the lowest routes, aiming at 0.03 eV/Å, on 4 k-points and with a Gaussian smearing of 0.25 eV. Those runs had no spin. Hops in which atoms pass from site to site in a ring round the cell were left out. Each relaxed hop was traced from end to end, in steps that move no atom by more than about 1 Å, so a short one may have no points but its ends and its top. No frequencies were calculated. Each energy is a single point on 22 k-points, with a search for lower electronic states, extrapolated from a smearing of 0.15 eV. There the program solves a few k-points and interpolates to the rest, and the search's trials take a coarser mesh. The other methods are such single points on r²SCAN's deciding structures, on 22 k-points, scaled to their own volume of Nb: PBEsol (300 eV, lengths × 0.99) and RPBE (300 eV, lengths × 1.0079). Lengths, charges and moments are r²SCAN's. A route is a chain of hops that carries the defect on without end, at least partly along the named direction, and its migration barrier is its highest point over that defect's lowest form. An activation energy adds the cost of forming that defect, with the host's atoms taken from or given to the perfect crystal.", "known_errors": "In random cases without a gap, a second search, twice as hard and on another potential, changed the easiest direction's value by 0.03 eV on average (2% of the mean value), and by over 0.1 eV in 4 of 32, and the other direction's by 0.02 eV on average (1% of the mean value), and by over 0.1 eV in 3 of 32. In tests, mostly of metals' grain boundaries, a new search in a cell of about twice the area changed the easiest direction's value by 0.15 eV on average (8% of the mean value), and by over 0.1 eV in 7 of 12, and the other direction's by 0.13 eV on average (6% of the mean value), and by over 0.1 eV in 3 of 11. One ordered boundary or interface at 0 K isn't a real one, which is more disordered and has many routes.", "lab_check": "This sort missed its lab check, of activation energies in metals. Differences between guests in one metal were off by 0.41 eV, or 148% of their measured size. Differences between metals' self-diffusion were off by 0.50 eV, or 54% of their measured size. Most guests' measurements are of the triple product, which includes segregation, and were compared with the route's top over the guest in the perfect crystal. The median of three of our higher-energy boundaries stood for a polycrystal. Each was taken in its easiest direction, though a real polycrystal needs the harder ones too.", "clean_boundary": {"method": "r²SCAN", "crystal": "bcc", "sigma": 5, "disorientation_deg": 36.87, "energy_J_m2": 1.189, "excess_volume_A": 0.21, "work_of_separation_J_m2": 3.65, "roomiest_hole_radius_A": 2.06, "roomiest_hole_radius_in_the_bulk_A": 1.85, "repeat_in_coincidence_cells": 1, "found_by": "A search of 3,073 trials on interatomic potentials, ranked by the learned PET-MAD, varied the grains' slide, the boundary's number of atoms and its repeat, at the crystal's composition. r²SCAN relaxed the lowest candidates, and this is the lowest of those that ended soundly, or the simplest that ties with it. Another form lies within 3% of its energy."}, "doubts": ["Some of these results are doubtful; see the notes after them."], "in_the_perfect_crystal": [{"defect": "the Nb vacancy", "searched": {"PET-MAD": {"starts": 5, "forms": 1, "paths": 2}, "r²SCAN": {"forms": 1, "paths": 1}}, "forms": [{"form": "A", "emptiest_Nb_site_before_it_was_emptied": {"neighbours_A": {"Nb": [2.86, 2.86, 2.86, 2.86, 2.86, 2.86, 2.86, 2.86, 3.3, 3.3, 3.3, 3.3, 3.3, 3.3]}, "next_atom_beyond_those_A": 4.67, "Voronoi_volume_A3": 18.0}, "nearest_atom_to_that_site_now_A": 2.72, "over_the_lowest_form_eV": {"r²SCAN": 0.0}}], "formation_energy_eV": {"r²SCAN": 2.8, "PBEsol": 2.87, "RPBE": 2.64}, "main_hops": [{"hop": 1, "between_forms": ["A", "A"], "atoms_that_move_A": [["Nb", 2.6]], "Nb_at_the_top": {"neighbours_A": {"Nb": [2.83, 2.83, 2.83, 2.83, 2.83, 2.83]}, "next_atom_beyond_those_A": 3.49, "Voronoi_volume_A3": 22.1, "Bader_charge_e": 0.1}}], "lowest_route_in_any_direction": {"hops_in_a_repeat": 1, "repeat_A": 2.86, "highest_hop": 1}}, {"defect": "the Nb interstitial", "searched": {"PET-MAD": {"starts": 35, "forms": 2, "paths": 166}, "r²SCAN": {"forms": 1, "paths": 4, "further_tops_looked_at": 3}}, "forms": [{"form": "A", "Nb_atom_farthest_off_a_site": {"neighbours_A": {"Nb": [2.44, 2.44, 2.77, 2.77, 2.78, 2.82, 2.83, 2.83]}, "next_atom_beyond_those_A": 3.57, "Voronoi_volume_A3": 16.4, "from_the_nearest_Nb_site_A": 1.34, "Bader_charge_e": -0.37}, "host_atoms_well_off_their_sites": 3, "over_the_lowest_form_eV": {"r²SCAN": 0.0}}], "formation_energy_eV": {"r²SCAN": 3.86, "PBEsol": 4.25, "RPBE": 3.93}, "main_hops": [{"hop": 1, "between_forms": ["A", "A"], "atoms_that_move_A": [["Nb", 2.38], ["Nb", 1.29], ["Nb", 1.03], ["Nb", 0.93], ["Nb", 0.91]], "Nb_at_the_top": {"neighbours_A": {"Nb": [2.35, 2.47, 2.57, 2.63, 2.83, 2.92, 2.97]}, "next_atom_beyond_those_A": 3.17, "Voronoi_volume_A3": 16.2, "Bader_charge_e": -0.41}, "top_over_its_two_ends_eV": {"r²SCAN": [0.22, 0.22]}, "top_over_the_lowest_form_eV": {"r²SCAN": 0.22}}], "lowest_route_in_any_direction": {"hops_in_a_repeat": 2, "repeat_A": 2.73, "highest_hop": 1, "migration_barrier_eV": {"r²SCAN": 0.22, "PBEsol": 0.21, "RPBE": 0.23}}}], "at_the_boundary": [{"defect": "the Nb vacancy", "searched": {"PET-MAD": {"starts": 18, "forms": 7, "paths": 25}, "r²SCAN": {"forms": 6, "paths": 2}}, "forms": [{"form": "A", "emptiest_Nb_site_before_it_was_emptied": {"height_A": 1.77, "neighbours_A": {"Nb": [2.61, 2.76, 2.78, 2.8, 2.84, 2.84, 3.09, 3.2, 3.21, 3.27, 3.3, 3.3, 3.42]}, "next_atom_beyond_those_A": 4.47, "Voronoi_volume_A3": 18.0}, "nearest_atom_to_that_site_now_A": 2.14, "over_the_lowest_form_eV": {"r²SCAN": 0.0}}, {"form": "B", "emptiest_Nb_site_before_it_was_emptied": {"height_A": 0.52, "neighbours_A": {"Nb": [2.61, 2.76, 2.8, 2.93, 2.93, 3.09, 3.09, 3.21, 3.3, 3.3]}, "next_atom_beyond_those_A": 3.4, "Voronoi_volume_A3": 19.6}, "nearest_atom_to_that_site_now_A": 1.78, "host_atoms_well_off_their_sites": 1, "over_the_lowest_form_eV": {"r²SCAN": 0.0}}, {"form": "C", "emptiest_Nb_site_before_it_was_emptied": {"height_A": 3.77, "neighbours_A": {"Nb": [2.78, 2.83, 2.84, 2.84, 2.85, 2.85, 2.87, 2.89, 3.27, 3.3, 3.3, 3.32, 3.35, 3.4]}, "next_atom_beyond_those_A": 4.57, "Voronoi_volume_A3": 17.9}, "nearest_atom_to_that_site_now_A": 1.51, "host_atoms_well_off_their_sites": 4, "over_the_lowest_form_eV": {"r²SCAN": 0.28}}, {"form": "D", "emptiest_Nb_site_before_it_was_emptied": {"height_A": 3.77, "neighbours_A": {"Nb": [2.78, 2.83, 2.84, 2.84, 2.85, 2.85, 2.87, 2.89, 3.27, 3.3, 3.3, 3.32, 3.35, 3.4]}, "next_atom_beyond_those_A": 4.57, "Voronoi_volume_A3": 17.9}, "nearest_atom_to_that_site_now_A": 2.49, "over_the_lowest_form_eV": {"r²SCAN": 1.07}}, {"form": "E", "emptiest_Nb_site_before_it_was_emptied": {"height_A": 4.8, "neighbours_A": {"Nb": [2.86, 2.86, 2.87, 2.87, 2.87, 2.88, 2.88, 2.89, 3.2, 3.27, 3.3, 3.3, 3.3, 3.3]}, "next_atom_beyond_those_A": 4.58, "Voronoi_volume_A3": 18.1}, "nearest_atom_to_that_site_now_A": 2.72, "over_the_lowest_form_eV": {"r²SCAN": 1.55}}], "formation_energy_eV": {"r²SCAN": 1.52, "PBEsol": 1.49, "RPBE": 1.41}, "main_hops": [{"hop": 1, "between_forms": ["A", "B"], "atoms_that_move_A": [["Nb", 1.32]], "Nb_at_the_top": {"height_A": 0.45, "neighbours_A": {"Nb": [2.77, 2.77]}, "next_atom_beyond_those_A": 3.15, "Voronoi_volume_A3": 23.7, "Bader_charge_e": 0.35}, "top_over_its_two_ends_eV": {"r²SCAN": [0.12, 0.12]}, "top_over_the_lowest_form_eV": {"r²SCAN": 0.12}}, {"hop": 2, "between_forms": ["A", "B"], "atoms_that_move_A": [["Nb", 1.8], ["Nb", 0.88], ["Nb", 0.83]], "Nb_at_the_top": {"height_A": 1.06, "neighbours_A": {"Nb": [2.68, 2.8, 2.84, 2.87, 2.97, 3.08, 3.28, 3.33, 3.37]}, "next_atom_beyond_those_A": 3.46, "Voronoi_volume_A3": 21.6, "Bader_charge_e": 0.04}, "top_over_its_two_ends_eV": {"r²SCAN": [0.14, 0.14]}, "top_over_the_lowest_form_eV": {"r²SCAN": 0.14}}], "lowest_route_along_[001]": {"hops_in_a_repeat": 4, "repeat_A": {"[001]": 4.95, "[1-30]": 5.22}, "highest_hop": 2, "migration_barrier_eV": {"r²SCAN": 0.14, "PBEsol": 0.23, "RPBE": 0.17}}, "lowest_route_along_[1-30]": {"hops_in_a_repeat": 4, "repeat_A": {"[001]": 4.95, "[1-30]": 5.22}, "highest_hop": 2, "migration_barrier_eV": {"r²SCAN": 0.14, "PBEsol": 0.23, "RPBE": 0.17}}}, {"defect": "the Nb interstitial", "searched": {"PET-MAD": {"starts": 80, "forms": 4, "paths": 86}, "r²SCAN": {"forms": 3, "paths": 16, "further_tops_looked_at": 7}}, "forms": [{"form": "A", "Nb_atom_farthest_off_a_site": {"height_A": 0.55, "neighbours_A": {"Nb": [2.67, 2.67, 2.68, 2.74, 2.8, 2.86]}, "next_atom_beyond_those_A": 3.22, "Voronoi_volume_A3": 18.9, "from_the_nearest_Nb_site_A": 1.41, "Bader_charge_e": 0.04}, "host_atoms_well_off_their_sites": 3, "over_the_lowest_form_eV": {"r²SCAN": 0.0}}, {"form": "B", "Nb_atom_farthest_off_a_site": {"height_A": 0.23, "neighbours_A": {"Nb": [2.55, 2.59, 2.75, 2.76, 2.76, 2.96, 3.06, 3.11]}, "next_atom_beyond_those_A": 3.33, "Voronoi_volume_A3": 18.1, "from_the_nearest_Nb_site_A": 1.45, "Bader_charge_e": -0.11}, "host_atoms_well_off_their_sites": 3, "over_the_lowest_form_eV": {"r²SCAN": 0.01}}], "formation_energy_eV": {"r²SCAN": 0.13, "PBEsol": 0.37, "RPBE": 0.23}, "main_hops": [{"hop": 1, "between_forms": ["A", "A"], "atoms_that_move_A": [["Nb", 0.75]], "Nb_at_the_top": {"height_A": 0.29, "neighbours_A": {"Nb": [2.58, 2.65, 2.73, 2.74, 2.77, 2.99, 3.03, 3.16]}, "next_atom_beyond_those_A": 3.32, "Voronoi_volume_A3": 18.5, "Bader_charge_e": -0.06}, "top_over_its_two_ends_eV": {"r²SCAN": [0.02, 0.02]}, "top_over_the_lowest_form_eV": {"r²SCAN": 0.02}}, {"hop": 2, "between_forms": ["B", "B"], "atoms_that_move_A": [["Nb", 2.54], ["Nb", 1.81], ["Nb", 1.31], ["Nb", 1.14], ["Nb", 0.96], ["Nb", 0.86], ["Nb", 0.84], ["Nb", 0.82], ["Nb", 0.8]], "Nb_at_the_top": {"height_A": 0.48, "neighbours_A": {"Nb": [2.53, 2.6, 2.63, 2.68, 2.71, 2.79, 2.89, 3.0]}, "next_atom_beyond_those_A": 3.61, "Voronoi_volume_A3": 17.2, "Bader_charge_e": -0.39}, "top_over_its_two_ends_eV": {"r²SCAN": [1.22, 1.22]}, "top_over_the_lowest_form_eV": {"r²SCAN": 1.23}}], "lowest_route_along_[001]": {"hops_in_a_repeat": 1, "repeat_A": {"[001]": 3.3, "[1-30]": 0.0}, "highest_hop": 1, "migration_barrier_eV": {"r²SCAN": 0.02, "PBEsol": 0.02, "RPBE": 0.02}}, "lowest_route_along_[1-30]": {"hops_in_a_repeat": 2, "repeat_A": {"[001]": 4.96, "[1-30]": 5.22}, "highest_hop": 2, "migration_barrier_eV": {"r²SCAN": 1.23, "PBEsol": 1.13, "RPBE": 1.08}}}], "result": {"in the perfect crystal": {"carried_in_r²SCAN_by": "the Nb vacancy", "activation_energy_eV": {"r²SCAN": 3.22, "PBEsol": 3.26, "RPBE": 3.07}}, "along [001]": {"carried_in_r²SCAN_by": "the Nb interstitial", "activation_energy_eV": {"r²SCAN": 0.15, "PBEsol": 0.39, "RPBE": 0.25}}, "along [1-30]": {"carried_in_r²SCAN_by": "the Nb interstitial", "activation_energy_eV": {"r²SCAN": 1.36, "PBEsol": 1.5, "RPBE": 1.31}}, "easiest_direction_less_the_perfect_crystal_eV": {"r²SCAN": -3.07, "PBEsol": -2.87, "RPBE": -2.82}, "agreement": "The methods agree on the sign. In r²SCAN, PBEsol and RPBE the activation energy is lower along the boundary. They span 0.25 eV, or 8% of the largest.", "log10_rates": {"about": "The common logarithm of (kT/h) exp(−E/kT), per second, with that activation energy as E. The prefactor is assumed, and entropies and correlation are left out, so it may be off by a few powers of ten.", "at_100_C": {"easiest direction": {"r²SCAN": 10.9, "PBEsol": 7.6, "RPBE": 9.5, "spread": 3.3}, "perfect crystal": {"r²SCAN": -30.6, "PBEsol": -31.1, "RPBE": -28.6, "spread": 2.5}}, "at_400_C": {"easiest direction": {"r²SCAN": 12.0, "PBEsol": 10.2, "RPBE": 11.3, "spread": 1.8}, "perfect crystal": {"r²SCAN": -11.0, "PBEsol": -11.3, "RPBE": -9.8, "spread": 1.5}}}}, "structures": {"of": "the Nb interstitial, at the boundary, relaxed in r²SCAN", "cell_A": [[8.2586, 5.2232, 0.0], [-8.2586, 5.2232, 0.0], [0.0, 0.0, 29.6708]], "boundary_at_z_A": 14.84, "symbols": "Nb Nb Nb Nb Nb Nb Nb Nb Nb Nb Nb Nb Nb Nb Nb Nb Nb Nb Nb Nb Nb Nb Nb Nb Nb Nb Nb Nb Nb Nb Nb Nb Nb Nb Nb Nb Nb Nb Nb Nb Nb Nb Nb Nb Nb Nb Nb Nb Nb Nb Nb Nb Nb Nb Nb Nb Nb Nb Nb Nb Nb Nb Nb Nb Nb Nb Nb Nb Nb Nb Nb Nb Nb Nb Nb Nb Nb Nb Nb Nb Nb Nb Nb Nb Nb Nb Nb Nb Nb Nb Nb Nb Nb Nb Nb Nb Nb Nb Nb Nb Nb Nb Nb Nb Nb Nb Nb Nb Nb Nb Nb Nb Nb Nb Nb Nb Nb Nb Nb Nb Nb Nb Nb Nb Nb Nb Nb Nb Nb Nb Nb Nb Nb Nb Nb Nb Nb Nb Nb Nb Nb", "lowest_form_A": [[-3.14, 6.04, 0.52], [-1.2, 8.1, 1.77], [-2.02, 5.48, 27.9], [-2.32, 8.65, 29.15], [0.16, 6.04, 0.52], [2.11, 8.1, 1.77], [1.28, 5.48, 27.9], [0.99, 8.65, 29.15], [1.81, 0.82, 0.52], [3.76, 2.87, 1.77], [2.93, 0.26, 27.9], [2.64, 3.43, 29.15], [3.46, 6.04, 0.52], [5.41, 8.1, 1.77], [4.59, 5.48, 27.9], [4.29, 8.65, 29.15], [6.77, 6.04, 0.52], [8.72, 8.1, 1.77], [7.89, 5.48, 27.9], [7.59, 8.65, 29.15], [-2.87, 10.2, 2.67], [-2.88, 7.05, 3.74], [-1.18, 9.2, 4.77], [-4.46, 6.09, 5.81], [-2.78, 8.21, 6.85], [-1.09, 10.32, 7.88], [-1.06, 7.21, 8.9], [-2.68, 9.32, 9.96], [-2.65, 6.26, 10.97], [-0.98, 8.32, 12.05], [-2.54, 10.51, 12.94], [-2.5, 7.16, 14.2], [-1.11, 9.68, 15.18], [-4.08, 7.52, 16.5], [-2.38, 5.4, 17.69], [-2.28, 8.52, 18.56], [-3.9, 6.44, 19.64], [-0.58, 9.57, 20.72], [-2.18, 7.48, 21.75], [-3.82, 5.41, 22.79], [-3.78, 8.56, 23.83], [-2.1, 6.48, 24.89], [-2.11, 9.59, 25.92], [-3.73, 7.56, 26.99], [0.43, 10.2, 2.68], [0.43, 7.05, 3.75], [2.13, 9.2, 4.77], [-1.16, 6.09, 5.81], [0.53, 8.21, 6.85], [2.21, 10.32, 7.88], [2.24, 7.21, 8.9], [0.62, 9.33, 9.97], [0.65, 6.25, 10.96], [2.27, 8.36, 12.02], [0.66, 10.49, 13.01], [0.64, 7.23, 14.12], [1.69, 9.57, 15.31], [-0.54, 7.44, 16.59], [0.94, 5.37, 17.77], [1.06, 8.53, 18.65], [-0.62, 6.45, 19.7], [2.72, 9.55, 20.71], [1.11, 7.47, 21.79], [-0.51, 5.41, 22.82], [-0.48, 8.56, 23.84], [1.2, 6.48, 24.9], [1.2, 9.6, 25.92], [-0.43, 7.56, 27.0], [2.08, 4.98, 2.67], [2.08, 1.83, 3.75], [3.78, 3.97, 4.76], [0.5, 0.87, 5.82], [2.18, 2.99, 6.86], [3.86, 5.1, 7.87], [3.89, 1.99, 8.9], [2.27, 4.11, 9.94], [2.29, 1.04, 11.0], [4.03, 3.11, 12.05], [2.39, 5.22, 12.9], [2.56, 2.0, 14.2], [1.73, 4.47, 15.38], [0.8, 2.09, 16.52], [2.68, 0.15, 17.62], [2.62, 3.27, 18.61], [1.06, 1.22, 19.68], [4.39, 4.34, 20.7], [2.78, 2.25, 21.76], [1.15, 0.19, 22.8], [1.17, 3.34, 23.85], [2.85, 1.26, 24.88], [2.85, 4.37, 25.92], [1.23, 2.34, 27.0], [3.73, 10.2, 2.67], [3.74, 7.05, 3.75], [5.43, 9.19, 4.77], [2.14, 6.09, 5.8], [3.83, 8.21, 6.86], [5.51, 10.32, 7.88], [5.54, 7.22, 8.93], [3.93, 9.35, 9.96], [3.97, 6.27, 10.97], [5.61, 8.37, 12.1], [3.93, 10.43, 12.96], [3.85, 7.34, 14.1], [4.5, 9.68, 15.44], [2.7, 7.33, 16.58], [4.23, 5.3, 17.65], [4.33, 8.48, 18.62], [2.69, 6.45, 19.72], [6.03, 9.53, 20.72], [4.41, 7.48, 21.79], [2.8, 5.4, 22.81], [2.81, 8.56, 23.85], [4.5, 6.48, 24.89], [4.49, 9.6, 25.92], [2.88, 7.56, 27.0], [7.03, 10.2, 2.68], [7.04, 7.05, 3.75], [8.73, 9.19, 4.77], [5.45, 6.09, 5.82], [7.13, 8.21, 6.87], [8.81, 10.32, 7.88], [8.85, 7.21, 8.93], [7.22, 9.35, 9.98], [7.26, 6.26, 11.02], [8.98, 8.35, 12.09], [7.34, 10.38, 13.03], [7.39, 7.44, 14.22], [7.27, 9.8, 15.66], [5.85, 7.26, 16.51], [7.66, 5.34, 17.68], [7.58, 8.48, 18.64], [5.99, 6.45, 19.71], [9.34, 9.54, 20.76], [7.72, 7.48, 21.79], [6.1, 5.41, 22.8], [6.12, 8.56, 23.85], [7.8, 6.48, 24.9], [7.8, 9.6, 25.93], [6.18, 7.56, 27.0], [4.39, 4.55, 15.01]], "top_of_the_easiest_route_A": [[-3.14, 6.04, 0.52], [-1.2, 8.1, 1.77], [-2.02, 5.48, 27.9], [-2.32, 8.65, 29.15], [0.16, 6.04, 0.52], [2.11, 8.1, 1.77], [1.28, 5.48, 27.9], [0.99, 8.65, 29.15], [1.81, 0.82, 0.52], [3.76, 2.87, 1.77], [2.93, 0.26, 27.9], [2.64, 3.43, 29.15], [3.46, 6.04, 0.52], [5.41, 8.1, 1.77], [4.59, 5.48, 27.9], [4.29, 8.65, 29.15], [6.77, 6.04, 0.52], [8.72, 8.1, 1.77], [7.89, 5.48, 27.9], [7.59, 8.65, 29.15], [-2.88, 10.2, 2.67], [-2.88, 7.05, 3.74], [-1.18, 9.19, 4.77], [-4.46, 6.09, 5.82], [-2.78, 8.21, 6.85], [-1.09, 10.32, 7.87], [-1.06, 7.21, 8.9], [-2.67, 9.31, 9.94], [-2.66, 6.26, 10.98], [-0.95, 8.32, 12.05], [-2.56, 10.49, 12.89], [-2.43, 7.16, 14.21], [-0.86, 9.76, 15.06], [-4.12, 7.46, 16.54], [-2.35, 5.41, 17.65], [-2.29, 8.54, 18.56], [-3.9, 6.44, 19.64], [-0.57, 9.58, 20.71], [-2.18, 7.49, 21.75], [-3.81, 5.42, 22.79], [-3.78, 8.56, 23.84], [-2.11, 6.49, 24.88], [-2.1, 9.59, 25.92], [-3.73, 7.56, 26.99], [0.43, 10.2, 2.68], [0.43, 7.05, 3.74], [2.13, 9.2, 4.77], [-1.16, 6.08, 5.8], [0.53, 8.21, 6.85], [2.21, 10.32, 7.89], [2.24, 7.2, 8.9], [0.62, 9.31, 9.97], [0.65, 6.24, 10.97], [2.29, 8.32, 12.03], [0.73, 10.5, 12.99], [0.71, 7.19, 14.15], [1.88, 9.56, 15.29], [-0.61, 7.52, 16.54], [0.93, 5.41, 17.74], [1.06, 8.54, 18.62], [-0.62, 6.46, 19.67], [2.72, 9.57, 20.72], [1.11, 7.48, 21.78], [-0.51, 5.42, 22.8], [-0.48, 8.56, 23.84], [1.2, 6.49, 24.89], [1.2, 9.6, 25.92], [-0.43, 7.56, 26.99], [2.08, 4.98, 2.67], [2.08, 1.83, 3.75], [3.77, 3.97, 4.77], [0.5, 0.86, 5.82], [2.18, 2.98, 6.87], [3.86, 5.09, 7.87], [3.89, 1.99, 8.92], [2.26, 4.11, 9.97], [2.3, 1.03, 11.03], [4.03, 3.1, 12.07], [2.42, 5.18, 12.97], [2.58, 2.06, 14.23], [2.02, 4.51, 15.55], [0.82, 2.05, 16.48], [2.7, 0.14, 17.64], [2.62, 3.28, 18.62], [1.06, 1.23, 19.69], [4.4, 4.34, 20.73], [2.77, 2.26, 21.77], [1.15, 0.2, 22.8], [1.16, 3.34, 23.85], [2.85, 1.26, 24.89], [2.85, 4.37, 25.92], [1.22, 2.34, 27.0], [3.73, 10.2, 2.67], [3.73, 7.05, 3.75], [5.43, 9.19, 4.77], [2.14, 6.09, 5.81], [3.83, 8.21, 6.85], [5.51, 10.32, 7.88], [5.55, 7.21, 8.91], [3.92, 9.34, 9.96], [3.96, 6.25, 10.95], [5.58, 8.36, 12.05], [3.93, 10.44, 12.98], [3.88, 7.27, 14.1], [4.72, 9.62, 15.36], [2.75, 7.36, 16.59], [4.22, 5.33, 17.7], [4.35, 8.51, 18.64], [2.68, 6.46, 19.73], [6.03, 9.55, 20.72], [4.41, 7.48, 21.8], [2.8, 5.4, 22.82], [2.82, 8.57, 23.85], [4.5, 6.48, 24.9], [4.5, 9.6, 25.92], [2.88, 7.56, 27.0], [7.03, 10.2, 2.67], [7.04, 7.05, 3.75], [8.73, 9.19, 4.78], [5.44, 6.09, 5.81], [7.13, 8.21, 6.87], [8.81, 10.31, 7.88], [8.85, 7.21, 8.94], [7.22, 9.34, 9.98], [7.27, 6.26, 11.0], [8.95, 8.35, 12.14], [7.28, 10.39, 13.0], [7.23, 7.41, 14.18], [7.48, 9.79, 15.6], [5.9, 7.3, 16.56], [7.63, 5.33, 17.66], [7.6, 8.49, 18.63], [6.0, 6.46, 19.72], [9.33, 9.54, 20.74], [7.72, 7.49, 21.79], [6.11, 5.41, 22.8], [6.12, 8.57, 23.85], [7.8, 6.48, 24.9], [7.8, 9.6, 25.92], [6.18, 7.56, 27.0], [4.63, 4.52, 15.12]]}, "notes_on_the_results": {"doubts": ["For the Nb vacancy, at the boundary: in its lowest form the two sides have sheared by 0.4 Å, which one defect couldn't do to a wide boundary, so its energy depends on the cell's coverage.", "For the Nb interstitial, at the boundary: in its lowest form the two sides have sheared by 0.6 Å, which one defect couldn't do to a wide boundary, so its energy depends on the cell's coverage.", "For the Nb interstitial, at the boundary: its highest hop along [1-30] moves 9 atoms at once, by 11.1 Å in all, in a cell only 9.8 Å wide, so its barrier may depend on that width."]}, "run_times": ["search for forms and paths on the learned potential PET-MAD, 2 runs (139 to 141 atoms): 567 to 872 s each on 16 vCPUs (AMD EPYC).", "r²SCAN relaxations of forms, paths and saddles in the DFT code, 41 runs (127 to 141 atoms): 195 to 4,984 s each on 8 vCPUs (AMD EPYC, Intel Xeon).", "search for forms and paths on the learned potential PET-MAD, 23 runs (127 to 141 atoms): 3 to 3,168 s each on 8 vCPUs (AMD EPYC, Intel Xeon).", "r²SCAN single point, with a search for lower electronic states, in the DFT code, 17 runs (127 to 141 atoms): 26 to 55 s each on one H100.", "PBEsol stresses of the perfect crystal, for its lattice, in the DFT code (1 atoms): 9 s on 16 vCPUs (AMD EPYC).", "PBEsol single point, with a search for lower electronic states, in the DFT code, 14 runs (127 to 141 atoms): 12 to 26 s each on one H100.", "RPBE stresses of the perfect crystal, for its lattice, in the DFT code (1 atoms): 7 s on 16 vCPUs (AMD EPYC).", "RPBE single point, with a search for lower electronic states, in the DFT code, 14 runs (127 to 141 atoms): 15 to 32 s each on one H100."]}